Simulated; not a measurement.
{"series": "Adsorption of the hydrogen halides on hydroxylated rutile SnO₂(110), with 4.7 terminal OH and 4.7 bridging OH per nm²", "what_changes": "the halogen", "about": "These values are gathered from the members' own records, and the series may have further members that aren't given here. A pair of members is compared in the methods that have both. The methods disagree on it if two put it in opposite orders, each by more than any stated margin, and it's otherwise too close to tell if one is within that margin. Signs are counted likewise. A percentage is null where the mean size is within the margin. Agreement between methods doesn't show that they're right.", "quantities": [{"quantity": "adsorption energy, in eV", "methods_and_checks": ["Plane-wave PAW DFT, with one adsorbate in a periodic slab's cell. A learned potential proposed the poses, r²SCAN+rVV10 relaxed the best, and the other functionals took its lowest structure, which they relaxed again on metals and left as it was elsewhere, so another form may be lower in them. Each value is for the lowest structure found in which the adsorbate stays whole, counted from the clean slab and the free adsorbate, and is negative for binding. A member that reacted in every start, or in effect in its lowest structure, is missing. Reactions weren't searched for and no barrier was calculated, so a member with no remark on a lower product may be only metastable too. Members can also differ in their cell, as each one's coverage shows, and unlike surfaces in their slab's thickness and in how fully they're ended."], "members": [{"member": "HF", "note": "0.8 per nm²; H bonded to the surface's O at 1.25 Å, hydrogen-bonded, with 1 F–H bond much stretched; its class is unchecked against measurements; its own record has a doubt", "r²SCAN+rVV10": -0.75, "rev-vdW-DF2": -0.63, "RPBE-D3": -0.5, "HSE06-D3": -0.7, "ωB97M-V": -0.65}, {"member": "HCl", "note": "0.8 per nm²; hydrogen-bonded; the search also met a lower product of a reaction, at -0.81 eV in r²SCAN+rVV10; its class is unchecked against measurements", "r²SCAN+rVV10": -0.54, "rev-vdW-DF2": -0.47, "RPBE-D3": -0.41, "HSE06-D3": -0.55, "ωB97M-V": -0.4}, {"member": "HBr", "note": "0.8 per nm²; hydrogen-bonded; the search also met a lower product of a reaction, at -0.92 eV in r²SCAN+rVV10; its class is unchecked against measurements", "r²SCAN+rVV10": -0.31, "rev-vdW-DF2": -0.29, "RPBE-D3": -0.29, "HSE06-D3": -0.35, "ωB97M-V": -0.25}], "agreement": {"margin": 0.05, "all methods": {"on_each_member's_sign": {"agree": 3, "disagree": 0}, "on_each_pair's_order": {"agree": 3, "disagree": 0}}, "rev-vdW-DF2 against r²SCAN+rVV10": {"on_each_member's_sign": {"agree": 3, "disagree": 0}, "on_each_pair's_order": {"agree": 3, "disagree": 0}, "mean_difference": 0.07, "mean_absolute_difference_as_percent_of_the_mean_size": 13.1, "mean_absolute_difference_in_changes_between_members_as_percent_of_their_mean_size": 22.7}, "RPBE-D3 against r²SCAN+rVV10": {"on_each_member's_sign": {"agree": 3, "disagree": 0}, "on_each_pair's_order": {"agree": 3, "disagree": 0}, "mean_difference": 0.133, "mean_absolute_difference_as_percent_of_the_mean_size": 25.0, "mean_absolute_difference_in_changes_between_members_as_percent_of_their_mean_size": 52.3}, "HSE06-D3 against r²SCAN+rVV10": {"on_each_member's_sign": {"agree": 3, "disagree": 0}, "on_each_pair's_order": {"agree": 3, "disagree": 0}, "mean_difference": 0.0, "mean_absolute_difference_as_percent_of_the_mean_size": 6.3, "mean_absolute_difference_in_changes_between_members_as_percent_of_their_mean_size": 20.5}, "ωB97M-V against r²SCAN+rVV10": {"on_each_member's_sign": {"agree": 3, "disagree": 0}, "on_each_pair's_order": {"agree": 3, "disagree": 0}, "mean_difference": 0.1, "mean_absolute_difference_as_percent_of_the_mean_size": 18.8, "mean_absolute_difference_in_changes_between_members_as_percent_of_their_mean_size": 18.2}}}]}